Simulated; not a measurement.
{"series": "Local modes of C_O–C_Si in α-quartz SiO₂, by charge", "what_changes": "the charge", "about": "These values are gathered from the members' own records, and the series may have further members that aren't given here. A pair of members is compared in the methods that have both. The methods disagree on it if two put it in opposite orders, each by more than any stated margin, and it's otherwise too close to tell if one is within that margin. Signs are counted likewise. A percentage is null where the mean size is within the margin. Agreement between methods doesn't show that they're right.", "quantities": [{"quantity": "the harmonic wavenumber of the highest local vibrational mode of the defect's light atoms and their neighbours, in cm⁻¹", "methods_and_checks": ["Plane-wave PAW DFT in VASP, by finite displacements, in cells of 64 to 224 sites. Each method relaxes the defect itself, on one fixed lattice. A mode counts as local only outside the host's phonon bands, so a defect with none may still vibrate faster than one whose mode lies in a gap between them. Another method's value is for the mode that is highest in r²SCAN, though it may not be that method's own highest. It's r²SCAN's value times their ratio, which may be from a smaller cell or fewer k-points. A small v is a vacancy. For modes of heavier atoms, r²SCAN passed a check against 45 measured lines in semiconductors, with none in an oxide. It found no mode for one. Its harmonic values of the rest were 2.0% off on average and 9% at worst, and its changes between defects in one host were 8% off, with the right sign in 269 of the 270 that were over 3%. HSE06 was about 2% off, and PBEsol and RPBE 3 to 4% too low."], "members": [{"member": "0", "note": "In r²SCAN it lies 32% above the host's phonon bands. The light atom with the largest share is C (59%), which is nearest to O at 1.33 Å and O at 1.34 Å.", "r²SCAN": 1622.0, "HSE06": 1672.0, "PBEsol": 1607.0, "RPBE": 1568.0}, {"member": "+1", "note": "In r²SCAN it lies 22% above the host's phonon bands. The light atom with the largest share is C (64%), which is nearest to O at 1.28 Å and O at 1.28 Å.", "r²SCAN": 1500.0, "HSE06": 1559.0, "PBEsol": 1482.0, "RPBE": 1447.0}, {"member": "+2", "note": "In r²SCAN it lies 32% above the host's phonon bands. The light atom with the largest share is C (66%), which is nearest to O at 1.26 Å and O at 1.26 Å.", "r²SCAN": 1623.0, "HSE06": 1680.0, "PBEsol": 1610.0, "RPBE": 1571.0}], "agreement": {"margin": 10.0, "all methods": {"on_each_member's_sign": {"agree": 3, "disagree": 0}, "on_each_pair's_order": {"agree": 2, "disagree": 0, "too_close_to_tell": 1}}, "HSE06 against r²SCAN": {"on_each_member's_sign": {"agree": 3, "disagree": 0}, "on_each_pair's_order": {"agree": 2, "disagree": 0, "too_close_to_tell": 1}, "mean_difference": 55.3, "mean_absolute_difference_as_percent_of_the_mean_size": 3.5, "mean_absolute_difference_in_changes_between_members_as_percent_of_their_mean_size": 7.3}, "PBEsol against r²SCAN": {"on_each_member's_sign": {"agree": 3, "disagree": 0}, "on_each_pair's_order": {"agree": 2, "disagree": 0, "too_close_to_tell": 1}, "mean_difference": -15.3, "mean_absolute_difference_as_percent_of_the_mean_size": 1.0, "mean_absolute_difference_in_changes_between_members_as_percent_of_their_mean_size": 4.1}, "RPBE against r²SCAN": {"on_each_member's_sign": {"agree": 3, "disagree": 0}, "on_each_pair's_order": {"agree": 2, "disagree": 0, "too_close_to_tell": 1}, "mean_difference": -53.0, "mean_absolute_difference_as_percent_of_the_mean_size": 3.4, "mean_absolute_difference_in_changes_between_members_as_percent_of_their_mean_size": 1.6}}}]}